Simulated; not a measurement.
{"capacitor": "A film of polar (Pca2₁) HfO₂ (001), 8 cation planes thick, at the polar bulk's lattice, between Si-ended CoSi₂(001) electrodes", "model": "It's a periodic stack at 0 K, which starts as one domain with abrupt, coherent interfaces, though the search may move their outermost anions. One slab of the electrode joins the film's top to the next image's bottom, which shorts the capacitor. The cell's area is 26.2 Å², each plane has 2 of the film's cations, and the electrodes are strained onto it. Unless a change is named, the film starts stoichiometric, with each face ending in half of a plane of O, one for each outermost cation. Polarisation is counted from the cubic fluorite's, with every O kept between its two planes of cations.", "method": "Plane-wave PAW DFT in VASP 6.6.1 at 520 eV, with 6 irreducible k-points, Gaussian smearing of 0.15 eV and no spin. For each face the learned potential PET-MAD proposed structures, from a basin-hopping search of the registry and the outermost atoms' places, at one orientation of the electrode. Where it found several low ones, they were ranked by three DFT steps each, in a film of 6 cation planes whose middle was held as in the bulk. The whole stack's atoms and its third cell vector were then relaxed in r²SCAN+rVV10, with PET-MAD proposing the steps. Every other method is a single point on that structure. A barrier is the distance from the Fermi level to the film's band edge, extrapolated to its outermost cations along the straight line of the electrostatic potential at its middle's atoms, whose slope is the field. In a polar (001) fluorite that line is fitted with a tail from each face, which falls to 31% a plane, so its field is the one that the middle would have without the faces' distortions. r²SCAN+rVV10's edges are those of a crystal that repeats the film's middle, on a Γ-centred mesh and without spin–orbit coupling. Each other method's edges are those, moved by its difference from r²SCAN+rVV10 in the bulk. r²SCAN+rVV10, PBEsol, LDA and RPBE, whose gaps are too small, are each self-consistent in the whole stack, as is TASK, whose gap is wider. The values with HSE06's edges keep r²SCAN+rVV10's potential and Fermi level in the stack. Here HSE06 is also self-consistent in the whole stack, electrode included, on a coarser mesh of 2 irreducible k-points. Its difference from r²SCAN+rVV10 on that mesh is added to r²SCAN+rVV10's values on the usual one. A hybrid isn't reliable in metals, so neither HSE06 value is a reference for the other. As a second code, Quantum ESPRESSO 7.5 repeats PBEsol on the same structure and k-points, with PseudoDojo's norm-conserving pseudopotentials at 84 Ry.", "known_errors": "These ideal interfaces miss our marks against measured ones, which are rough, oxidised and full of defects. Our 52 barriers with HSE06's edges are a mean of 0.6 eV (28%) off, counting three that we couldn't calculate as wholly wrong, and their changes between electrodes 0.47 eV (94%), with 71% of signs right. In GaN the Fermi level always came out too near the valence band, by up to 1.2 eV. In our own tests, HSE06 in the whole stack differed from its edges alone by a mean of 0.15 eV, and by up to 0.7 (25%). An electrode twice as thick moved two stacks' barriers by up to 0.07 eV (3%), and Quantum ESPRESSO matched VASP's PBEsol barriers to a mean of 0.01 eV (under 1%). Faces of nearly the same energy can have very different barriers, and the search can miss a lower one. Between HfO₂, Hf₀.₅Zr₀.₅O₂ and ZrO₂ on one electrode, beyond the usual shift between those films, 30% of the barriers differed by over 0.25 eV (14% of their mean), and the worst by 2.5 eV, which can reverse the change on switching. So such a difference may come from the face that was found, and not from the film or electrode.", "numerical_checks": "The relaxation took 5 DFT points, and left a largest force of 0.030 eV/Å. With the faces' tails fitted, r²SCAN+rVV10's voltage across the film, as the top's barrier less the bottom's, is -0.03 V, where a plain line gives -0.10. A single point with spin ended with no moment over 0.05 µB. A finer k-mesh moves PBEsol's barriers by up to 0.017 eV (0.4% of its gap), and the voltage across the film from -0.007 to 0.006 V.", "doubts": ["The electrode is strained by up to 5.6%."], "the_film's_bulk": {"lattice": "stress-free", "atoms_in_its_cell": 12, "that_cell's_r²SCAN+rVV10_edges_A": [5.221, 5.012, 5.035], "angles_deg": [90.0, 90.0, 90.0], "gaps_eV": {"r²SCAN+rVV10": 4.95, "PBEsol": 4.36, "LDA": 4.28, "RPBE": 4.54, "TASK": 5.82, "HSE06": 6.12}, "the_polar_phase's_r²SCAN+rVV10_polarisation_across_the_film_uC_per_cm2": 54.8, "its_PBEsol_optical_permittivity": 5.0}, "the_electrodes": {"crystal": "fluorite-type CoSi₂", "face": "Si-ended CoSi₂(001)", "r²SCAN+rVV10_bulk_a_b_c_A": [5.307, 5.307, 5.307], "principal_strains_to_fit_the_film_percent": [-1.6, -5.6], "atomic_planes": 7, "atoms_in_its_first_plane": {"Si": 4}}, "outcome_polarised_upwards": "It stays polar, with 100% of the bulk's polarisation across its middle.", "barriers_at_the_bottom_and_top_eV": {"HSE06's edges on r²SCAN+rVV10's line-up": {"for_electrons": [2.27, 2.25], "for_holes": [3.84, 3.87]}, "r²SCAN+rVV10": {"for_electrons": [1.85, 1.82], "for_holes": [3.09, 3.12]}, "PBEsol": {"for_electrons": [1.58, 1.57], "for_holes": [2.78, 2.79]}, "LDA": {"for_electrons": [1.47, 1.48], "for_holes": [2.81, 2.8]}, "RPBE": {"for_electrons": [1.72, 1.7], "for_holes": [2.82, 2.84]}, "TASK": {"for_electrons": [2.34, 2.34], "for_holes": [3.47, 3.47]}, "HSE06 in the whole stack": {"for_electrons": [2.27, 2.25], "for_holes": [3.84, 3.86]}, "PBEsol in Quantum ESPRESSO": {"for_electrons": [1.61, 1.6], "for_holes": [2.78, 2.79]}}, "upward_field_in_the_film_MV_per_cm": {"r²SCAN+rVV10": -0.2, "PBEsol": 0.0, "LDA": 0.1, "RPBE": -0.1, "TASK": 0.0, "HSE06 in the whole stack": -0.1, "PBEsol in Quantum ESPRESSO": -0.1}, "barriers_on_the_coarser_mesh_eV": {"r²SCAN+rVV10": {"for_electrons": [1.87, 1.88], "for_holes": [3.07, 3.06]}, "HSE06": {"for_electrons": [2.29, 2.31], "for_holes": [3.82, 3.8]}}, "run_times": ["search for an interface's structure with the learned potential PET-MAD, 2 runs (46 atoms): 344 to 373 s each on 32 vCPUs (AMD EPYC).", "first relaxation of a capacitor with the learned potential PET-MAD, 6 runs (58 to 70 atoms): 9 to 22 s each on 8 vCPUs (AMD EPYC, Intel Xeon).", "PBEsol single points of a capacitor, and of a crystal that repeats its film's middle, in Quantum ESPRESSO (70 atoms): 1,749 s on 32 vCPUs (AMD EPYC)."]}